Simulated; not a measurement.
{"material": "P6₃/mmc AgCoO₂(10-10) on P-4m2 InGaP₂(100) [zincblende (110)]", "family": "junctions of semiconductors and insulators", "design": {"substrate": "InGaP2", "film": "AgCoO2", "fit": 1}, "method": "One abrupt interface between two stoichiometric slabs in vacuum, at 0 K, with the film strained to the substrate. Indices are on the axes of each space group's standard setting. Each crystal was relaxed beforehand in r²SCAN+rVV10 in VASP. The learned potential PET-MAD ranked its faces and endings, and with D3 chose the arrangement, and but for magnetic metals and some other magnets set the film's thinning and inner displacements and each slab's far face, which DFT holds as they are. r²SCAN+rVV10 in our DFT code (PAW, 480 eV, dipole correction) relaxed up to 6 Å on each side of the interface, and the same atoms of each slab alone, for up to three pairs of endings. The values are those of the pair with the highest work of separation less the cost of its two cuts, which is the potential's less what the bare slabs gain in DFT. Band edges are those of the unstrained bulk crystals in HSE06, plus any spin–orbit shift from r²SCAN in VASP, lined up by the atoms' potentials in each slab's middle, and followed to the interface along any field there.", "check_against_measurements": {"summary": "The valence offsets were compared with published measurements on 103 pairs, whatever face was measured, and the conduction offsets on 40, many of them derived from measured gaps. They were 0.91 and 0.93 eV off (root mean square). Half of the valence offsets were within 0.38 eV, but 19 missed by over 1 eV, and the worst by 3.9 eV. Sorted afterwards, those with a face that is said to be made neutral by a partly filled plane, or with a warning of a field, did no better than predicting no change, and those with a gap of over 6 eV were about 1.2 eV off. The work and the dipole are unchecked. About a fifth of the library was added after this comparison: most of its magnets, ordered alloys and semimetals, every crystal of over 24 atoms, and those with Pr, Nd or a noble gas.", "properties": {"valence offset": {"bar": "missed, with a mean error in a change of 0.92 eV, against a bar of 0.35 and 1.76 for predicting no change", "least_change_taken_as_resolved": "0.95 eV"}, "conduction offset": {"bar": "missed, with a mean error in a change of 0.70 eV, against a bar of 0.35 and 1.42 for predicting no change", "least_change_taken_as_resolved": "0.95 eV"}}}, "warnings": ["Under this face, InGaP₂'s ordered cell has planes with unlike shares of In and Ga, where a random alloy's are alike. So its bare levels and the values belong to this ordering and ending, and needn't be the alloy's.", "InGaP₂ is a small ordered cell, which stands for a crystal whose mixed atoms are usually disordered. Its gap and band edges may differ from a random one's by a few tenths of an eV.", "Nothing tests how far the two crystals would react in time, or whether this interface could be grown. Other faces, endings or oxygen contents can give very different values."], "substrate": {"formula": "InGaP2", "space_group": "P-4m2", "lattice_lengths_A": [3.985, 3.985, 5.709], "face": "(100)", "cells_in_the_ending": 1, "outer_planes_before_relaxing": "GaP, InP at 2.0 Å", "on_the_relaxed_bare_face": "each element's outermost atom lies at a depth of 0.0 Å for P, 0.7 Å for Ga and 2.1 Å for In", "hse06_gap_eV": 1.78, "r2scan_rvv10_gap_without_spin_orbit_coupling_eV": 1.39, "spin_orbit_coupling_included": true, "bare_ionisation_energy_eV": 5.76, "bare_electron_affinity_eV": 3.98}, "film": {"formula": "AgCoO2", "space_group": "P6_3/mmc", "lattice_lengths_A": [2.853, 2.853, 12.242], "face": "(10-10)", "cells_in_the_ending": 1, "outer_planes_before_relaxing": "AgO₂, Co₂ at 0.8 Å, AgO₂ at 1.6 Å, AgO₂ at 2.5 Å", "on_the_relaxed_bare_face": "each element's outermost atom lies at a depth of 0.0 Å for Ag, 0.1 Å for O and 1.0 Å for Co", "note": "The lattice lengths are the unstrained crystal's, and the bare levels the strained film's.", "hse06_gap_eV": 2.8, "r2scan_rvv10_gap_without_spin_orbit_coupling_eV": 1.12, "spin_orbit_coupling_included": true, "bare_ionisation_energy_eV": 6.7, "bare_electron_affinity_eV": 3.91}, "fit": "2 cells of AgCoO₂(10-10) on 3 of InGaP₂(100), with [1-210] along [001], in 68.2 Å² and 216 atoms; the film is strained by +0.1% and −2.4% in the plane and +0.9% along its normal", "values": {"valence_offset_eV": -0.95, "conduction_offset_eV": 0.07, "work_of_separation_J_per_m2": 1.02, "shortest_distance_across_A": 1.94, "interface_dipole_eV": -0.01, "alignment": "between types I and II, as the two conduction edges are nearly level"}, "standard_errors": {}, "definitions": {"valence_offset_eV": "The film's valence edge less the substrate's.", "conduction_offset_eV": "The film's conduction edge less the substrate's.", "work_of_separation_J_per_m2": "The energy to part the interface into two relaxed slabs, with the film still strained.", "shortest_distance_across_A": "The shortest distance between an atom of the substrate and one of the film.", "interface_dipole_eV": "How far joining raises the film's levels against the substrate's, from where a common vacuum level puts them."}, "search": ["the learned potential PET-MAD, with D3's dispersion, relaxed 32 placings of 2 pairs of endings, and has a work of separation of 0.96 J/m² for this one", "InGaP₂ ends, before relaxing and in one cell of its face, in GaP, InP at 2.0 Å", "AgCoO₂ ends, before relaxing and in one cell of its face, in AgO₂, Co₂ at 0.8 Å, AgO₂ at 1.6 Å, AgO₂ at 2.5 Å", "InGaP₂'s indices are on its ordered cell's axes, and its (100) is the (110) face of its parent zincblende"], "other_endings": ["in the same DFT with InGaP₂ ending in InP, GaP at 2.0 Å, which ranks 0.13 J/m² behind: valence offset −1.02 eV, conduction offset +0.00 eV, dipole +0.27 eV and work of separation 0.89 J/m², with a bare ionisation energy of 5.42 eV for InGaP₂ and O–In nearest across (its joined cell's furthest atom, of In, moved 0.37 Å)"], "bonding": "shortest distance across 1.94 Å (O–Ga, the film's atom first); contacts within 1.17 times their covalent radii and 0.7 Å of both atoms' shortest: O–Ga 2.9 per nm² at 1.94 Å, Co–P 2.9 per nm² at 2.35 Å, Ag–P 2.9 per nm² at 2.47–2.63 Å", "structure": {"cell_A": [[0.0, 5.709, 0.0], [-11.954, 0.0, 0.0], [0.0, 0.0, 60.48]], "symbols": "In P Ga P In P Ga P In P Ga P In P Ga P In P Ga P In P Ga P In P Ga P In P Ga P In P Ga P In P Ga P In P Ga P In P Ga P In P Ga P In P Ga P In P Ga P In P Ga P In P Ga P In P Ga P Ag O O Co Co Ag O O Ag O O Co Co Ag O O Ag O O Co Co Ag O O Ag O O Co Co Ag O O Ag O O Co Co Ag O O Ag O O Co Co Ag O O Ag O O Co Co Ag O O Ag O O Co Co Ag O O Ag O O Co Co Ag O O Ag O O Co Co Ag O O Ag O O Co Co Ag O O Ag O O Co Co Ag O O Ag O O Co Co Ag O O Ag O O Co Co Ag O O Ag O O Co Co Ag O O Ag O O Co Co Ag O O Ag O O Co Co Ag O O Ag O O Co Co Ag O O", "substrate_atoms": 72, "positions_from_the_learned_potential_A": [[-7.98, 5.31, 8.15], [-5.98, 3.95, 7.58], [-5.98, 2.84, 9.69], [-7.97, 1.53, 9.72], [-7.97, 5.7, 11.75], [-5.98, 4.13, 11.72], [-5.98, 2.85, 13.72], [-7.97, 1.55, 13.72], [-7.97, 0.0, 15.71], [-5.98, 4.16, 15.71], [-5.98, 2.85, 17.71], [-7.97, 1.55, 17.71], [-7.97, 0.0, 19.7], [-5.98, 4.16, 19.7], [-5.98, 2.85, 21.69], [-7.97, 1.55, 21.69], [-7.97, 0.0, 23.68], [-5.98, 4.16, 23.68], [-6.01, 2.84, 25.64], [-7.99, 1.52, 25.73], [-7.98, 0.04, 27.81], [-6.04, 4.19, 27.58], [-6.07, 2.7, 29.37], [-8.05, 1.53, 29.9], [-3.99, 5.31, 8.15], [-2.0, 3.95, 7.58], [-1.99, 2.84, 9.69], [-3.98, 1.53, 9.72], [-3.98, 5.7, 11.75], [-1.99, 4.13, 11.72], [-1.99, 2.85, 13.72], [-3.98, 1.55, 13.72], [-3.98, 0.0, 15.71], [-1.99, 4.16, 15.71], [-1.99, 2.85, 17.71], [-3.98, 1.55, 17.71], [-3.98, 0.0, 19.7], [-1.99, 4.16, 19.7], [-1.99, 2.85, 21.69], [-3.98, 1.55, 21.69], [-3.98, 0.0, 23.68], [-1.99, 4.16, 23.68], [-1.96, 2.84, 25.64], [-3.99, 1.57, 25.64], [-3.99, 5.62, 27.55], [-1.94, 4.19, 27.58], [-1.92, 2.7, 29.37], [-3.99, 1.57, 29.37], [-0.01, 5.31, 8.15], [-9.97, 3.95, 7.58], [-9.96, 2.84, 9.69], [-11.95, 1.53, 9.72], [-11.95, 5.7, 11.75], [-9.96, 4.13, 11.72], [-9.96, 2.85, 13.72], [0.0, 1.55, 13.72], [0.0, 0.0, 15.71], [-9.96, 4.16, 15.71], [-9.96, 2.85, 17.71], [0.0, 1.55, 17.71], [0.0, 0.0, 19.7], [-9.96, 4.16, 19.7], [-9.96, 2.85, 21.69], [0.0, 1.55, 21.69], [0.0, 0.0, 23.68], [-9.96, 4.16, 23.68], [-9.96, 2.85, 25.64], [-11.94, 1.52, 25.73], [-11.95, 0.04, 27.81], [-9.97, 4.2, 27.62], [-9.97, 2.65, 29.33], [-11.89, 1.53, 29.9], [-9.97, 0.19, 52.9], [-0.08, 0.19, 52.79], [-7.91, 0.19, 52.8], [-0.91, 4.48, 51.97], [-7.09, 4.47, 51.98], [-4.0, 0.19, 51.25], [-1.95, 0.19, 51.2], [-6.06, 0.19, 51.2], [-9.98, 4.47, 50.4], [-0.1, 4.48, 50.32], [-7.9, 4.48, 50.32], [-1.04, 0.19, 49.51], [-6.97, 0.2, 49.52], [-4.0, 4.47, 48.72], [-1.95, 4.48, 48.68], [-6.05, 4.48, 48.69], [-9.98, 0.19, 47.89], [-0.08, 0.19, 47.87], [-7.92, 0.2, 47.87], [-1.01, 4.48, 47.04], [-6.99, 4.48, 47.04], [-4.0, 0.18, 46.21], [-1.95, 0.19, 46.2], [-6.05, 0.2, 46.21], [-9.98, 4.46, 45.38], [-0.08, 4.48, 45.38], [-7.92, 4.47, 45.38], [-1.01, 0.19, 44.54], [-6.99, 0.2, 44.55], [-4.0, 1.61, 43.71], [-1.95, 1.62, 43.71], [-6.05, 1.63, 43.71], [-9.98, 0.18, 42.88], [-0.08, 0.2, 42.89], [-7.92, 0.19, 42.89], [-1.01, 4.48, 42.05], [-6.99, 4.48, 42.05], [-4.0, 0.18, 41.22], [-1.95, 0.19, 41.22], [-6.05, 0.2, 41.22], [-9.98, 4.46, 40.39], [-0.08, 4.48, 40.39], [-7.92, 4.47, 40.39], [-1.01, 0.19, 39.56], [-6.99, 0.2, 39.56], [-4.0, 1.61, 38.72], [-1.95, 1.62, 38.72], [-6.05, 1.63, 38.73], [-9.98, 0.18, 37.9], [-0.08, 0.2, 37.9], [-7.92, 0.19, 37.9], [-1.01, 4.48, 37.06], [-6.99, 4.48, 37.07], [-4.0, 0.19, 36.27], [-1.94, 0.19, 36.23], [-6.05, 0.2, 36.23], [-9.98, 4.47, 35.38], [-0.07, 4.48, 35.42], [-7.93, 4.48, 35.42], [-1.0, 0.2, 34.59], [-7.0, 0.2, 34.59], [-4.0, 1.61, 33.82], [-1.93, 1.62, 33.74], [-6.07, 1.63, 33.74], [-9.97, 0.19, 32.84], [-0.06, 0.2, 32.93], [-7.94, 0.2, 32.93], [-1.02, 4.49, 32.15], [-6.97, 4.5, 32.15], [-3.99, 0.15, 31.37], [-1.9, 0.12, 31.31], [-6.09, 0.12, 31.32], [-9.97, 3.05, 52.9], [-0.08, 3.05, 52.79], [-7.91, 3.05, 52.8], [-0.91, 1.62, 51.97], [-7.09, 1.62, 51.98], [-4.0, 3.04, 51.25], [-1.95, 3.05, 51.2], [-6.06, 3.05, 51.2], [-9.98, 1.62, 50.4], [-0.1, 1.62, 50.32], [-7.9, 1.62, 50.32], [-1.04, 3.05, 49.51], [-6.97, 3.05, 49.52], [-4.0, 1.62, 48.72], [-1.95, 1.62, 48.68], [-6.05, 1.62, 48.69], [-9.98, 3.04, 47.89], [-0.08, 3.05, 47.87], [-7.92, 3.05, 47.87], [-1.01, 1.62, 47.04], [-6.99, 1.62, 47.04], [-4.0, 3.03, 46.21], [-1.95, 3.04, 46.2], [-6.05, 3.06, 46.21], [-9.98, 1.61, 45.38], [-0.08, 1.63, 45.38], [-7.92, 1.62, 45.38], [-1.01, 3.05, 44.54], [-6.99, 3.05, 44.55], [-4.0, 4.46, 43.71], [-1.95, 4.47, 43.71], [-6.05, 4.49, 43.71], [-9.98, 3.04, 42.88], [-0.08, 3.06, 42.89], [-7.92, 3.04, 42.89], [-1.01, 1.62, 42.05], [-6.99, 1.62, 42.05], [-4.0, 3.03, 41.22], [-1.95, 3.04, 41.22], [-6.05, 3.06, 41.22], [-9.98, 1.61, 40.39], [-0.08, 1.63, 40.39], [-7.92, 1.62, 40.39], [-1.01, 3.05, 39.56], [-6.99, 3.05, 39.56], [-4.0, 4.46, 38.72], [-1.95, 4.47, 38.72], [-6.05, 4.49, 38.73], [-9.98, 3.04, 37.9], [-0.08, 3.06, 37.9], [-7.92, 3.04, 37.9], [-1.01, 1.62, 37.06], [-6.99, 1.62, 37.07], [-4.0, 3.04, 36.26], [-1.94, 3.05, 36.23], [-6.06, 3.05, 36.23], [-9.98, 1.62, 35.38], [-0.07, 1.62, 35.41], [-7.92, 1.62, 35.41], [-0.99, 3.04, 34.58], [-7.01, 3.04, 34.58], [-4.0, 4.5, 33.83], [-1.91, 4.47, 33.78], [-6.08, 4.47, 33.78], [-9.97, 3.05, 32.83], [-0.05, 3.03, 32.9], [-7.95, 3.03, 32.9], [-0.97, 1.58, 32.03], [-7.02, 1.59, 32.03], [-3.99, 3.09, 31.51], [-1.9, 3.1, 31.26], [-6.09, 3.1, 31.26]], "relaxed_positions_A": [[-7.98, 5.31, 8.15], [-5.98, 3.95, 7.58], [-5.98, 2.84, 9.69], [-7.97, 1.53, 9.72], [-7.97, 5.7, 11.75], [-5.98, 4.13, 11.72], [-5.98, 2.85, 13.72], [-7.97, 1.55, 13.72], [-7.97, 0.0, 15.71], [-5.98, 4.16, 15.71], [-5.98, 2.85, 17.71], [-7.97, 1.55, 17.71], [-7.97, 0.0, 19.7], [-5.98, 4.16, 19.7], [-5.98, 2.85, 21.69], [-7.97, 1.55, 21.69], [-7.97, 0.0, 23.68], [-5.98, 4.16, 23.68], [-6.01, 2.85, 25.66], [-7.99, 1.53, 25.73], [-7.99, 0.05, 27.83], [-6.04, 4.21, 27.6], [-6.07, 2.71, 29.39], [-8.05, 1.53, 29.93], [-3.99, 5.31, 8.15], [-2.0, 3.95, 7.58], [-1.99, 2.84, 9.69], [-3.98, 1.53, 9.72], [-3.98, 5.7, 11.75], [-1.99, 4.13, 11.72], [-1.99, 2.85, 13.72], [-3.98, 1.55, 13.72], [-3.98, 0.0, 15.71], [-1.99, 4.16, 15.71], [-1.99, 2.85, 17.71], [-3.98, 1.55, 17.71], [-3.98, 0.0, 19.7], [-1.99, 4.16, 19.7], [-1.99, 2.85, 21.69], [-3.98, 1.55, 21.69], [-3.98, 0.0, 23.68], [-1.99, 4.16, 23.68], [-1.96, 2.85, 25.66], [-3.99, 1.57, 25.64], [-3.99, 5.63, 27.56], [-1.94, 4.21, 27.6], [-1.91, 2.71, 29.39], [-3.99, 1.62, 29.34], [-0.01, 5.31, 8.15], [-9.97, 3.95, 7.58], [-9.96, 2.84, 9.69], [-11.95, 1.53, 9.72], [-11.95, 5.7, 11.75], [-9.96, 4.13, 11.72], [-9.96, 2.85, 13.72], [0.0, 1.55, 13.72], [0.0, 0.0, 15.71], [-9.96, 4.16, 15.71], [-9.96, 2.85, 17.71], [0.0, 1.55, 17.71], [0.0, 0.0, 19.7], [-9.96, 4.16, 19.7], [-9.96, 2.85, 21.69], [0.0, 1.55, 21.69], [0.0, 0.0, 23.68], [-9.96, 4.16, 23.68], [-9.96, 2.85, 25.65], [-11.94, 1.53, 25.73], [-11.94, 0.05, 27.83], [-9.97, 4.19, 27.62], [-9.97, 2.68, 29.37], [-11.89, 1.53, 29.93], [-9.97, 0.17, 52.91], [-0.08, 0.16, 52.8], [-7.91, 0.16, 52.81], [-0.91, 4.45, 51.98], [-7.09, 4.45, 51.99], [-4.0, 0.16, 51.26], [-1.94, 0.17, 51.21], [-6.05, 0.17, 51.21], [-9.98, 4.44, 50.41], [-0.1, 4.45, 50.33], [-7.9, 4.45, 50.33], [-1.04, 0.17, 49.52], [-6.96, 0.17, 49.53], [-4.0, 4.44, 48.73], [-1.95, 4.45, 48.69], [-6.05, 4.45, 48.7], [-9.98, 0.16, 47.9], [-0.08, 0.17, 47.88], [-7.92, 0.17, 47.88], [-1.01, 4.45, 47.05], [-6.99, 4.45, 47.05], [-4.0, 0.15, 46.22], [-1.95, 0.16, 46.21], [-6.05, 0.18, 46.22], [-9.98, 4.44, 45.39], [-0.08, 4.46, 45.39], [-7.92, 4.44, 45.39], [-1.01, 0.17, 44.55], [-6.99, 0.17, 44.56], [-4.0, 1.58, 43.72], [-1.95, 1.59, 43.72], [-6.05, 1.6, 43.72], [-9.98, 0.15, 42.89], [-0.08, 0.17, 42.89], [-7.92, 0.16, 42.9], [-1.01, 4.45, 42.06], [-6.99, 4.45, 42.06], [-4.0, 0.15, 41.23], [-1.95, 0.16, 41.22], [-6.05, 0.18, 41.23], [-9.98, 4.44, 40.4], [-0.08, 4.46, 40.4], [-7.92, 4.44, 40.4], [-1.01, 0.17, 39.57], [-6.99, 0.17, 39.57], [-4.0, 1.58, 38.73], [-1.95, 1.59, 38.73], [-6.05, 1.6, 38.73], [-9.98, 0.15, 37.91], [-0.08, 0.17, 37.91], [-7.92, 0.16, 37.91], [-1.01, 4.45, 37.07], [-6.99, 4.45, 37.07], [-4.0, 0.17, 36.27], [-1.94, 0.17, 36.24], [-6.06, 0.17, 36.24], [-9.97, 4.45, 35.4], [-0.07, 4.45, 35.43], [-7.92, 4.45, 35.43], [-1.0, 0.17, 34.59], [-7.0, 0.17, 34.59], [-4.0, 1.58, 33.81], [-1.92, 1.6, 33.74], [-6.07, 1.6, 33.74], [-9.97, 0.17, 32.85], [-0.05, 0.17, 32.94], [-7.94, 0.17, 32.94], [-1.01, 4.48, 32.16], [-6.98, 4.47, 32.16], [-3.99, 0.15, 31.33], [-1.9, 0.1, 31.36], [-6.08, 0.1, 31.36], [-9.97, 3.02, 52.91], [-0.08, 3.02, 52.8], [-7.91, 3.02, 52.81], [-0.91, 1.59, 51.98], [-7.09, 1.59, 51.99], [-4.0, 3.02, 51.26], [-1.94, 3.02, 51.21], [-6.05, 3.02, 51.21], [-9.98, 1.59, 50.41], [-0.1, 1.59, 50.33], [-7.9, 1.6, 50.33], [-1.04, 3.02, 49.52], [-6.96, 3.02, 49.53], [-4.0, 1.59, 48.73], [-1.95, 1.59, 48.69], [-6.05, 1.6, 48.7], [-9.98, 3.02, 47.9], [-0.08, 3.02, 47.88], [-7.92, 3.02, 47.88], [-1.01, 1.59, 47.05], [-6.99, 1.6, 47.05], [-4.0, 3.01, 46.22], [-1.95, 3.02, 46.21], [-6.05, 3.03, 46.22], [-9.98, 1.58, 45.39], [-0.08, 1.6, 45.39], [-7.92, 1.59, 45.39], [-1.01, 3.02, 44.55], [-6.99, 3.02, 44.56], [-4.0, 4.43, 43.72], [-1.95, 4.44, 43.72], [-6.05, 4.46, 43.72], [-9.98, 3.01, 42.89], [-0.08, 3.03, 42.89], [-7.92, 3.01, 42.9], [-1.01, 1.59, 42.06], [-6.99, 1.6, 42.06], [-4.0, 3.01, 41.23], [-1.95, 3.02, 41.22], [-6.05, 3.03, 41.23], [-9.98, 1.58, 40.4], [-0.08, 1.6, 40.4], [-7.92, 1.59, 40.4], [-1.01, 3.02, 39.57], [-6.99, 3.02, 39.57], [-4.0, 4.43, 38.73], [-1.95, 4.44, 38.73], [-6.05, 4.46, 38.73], [-9.98, 3.01, 37.91], [-0.08, 3.03, 37.91], [-7.92, 3.01, 37.91], [-1.01, 1.59, 37.07], [-6.99, 1.6, 37.07], [-4.0, 3.02, 36.25], [-1.94, 3.02, 36.23], [-6.06, 3.02, 36.24], [-9.97, 1.59, 35.39], [-0.07, 1.59, 35.42], [-7.92, 1.59, 35.42], [-0.98, 3.01, 34.58], [-7.01, 3.01, 34.58], [-4.0, 4.49, 33.82], [-1.89, 4.44, 33.77], [-6.1, 4.44, 33.77], [-9.97, 3.02, 32.85], [-0.04, 3.0, 32.92], [-7.95, 3.0, 32.92], [-0.96, 1.56, 32.04], [-7.03, 1.56, 32.04], [-3.99, 3.09, 31.52], [-1.9, 3.09, 31.29], [-6.09, 3.09, 31.29]], "largest_force_eV_per_A": 0.019}, "run_times": ["structure search with the learned potential PET-MAD and D3 (216 atoms): 495 s on 16 vCPUs (AMD EPYC).", "r²SCAN+rVV10 potentials and edges of a bulk crystal in our DFT code, 2 runs (4 to 8 atoms): 4 to 5 s each on 16 vCPUs (AMD EPYC).", "HSE06 band edges of a bulk crystal in our DFT code, 2 runs (4 to 8 atoms): 8 to 9 s each on 16 vCPUs (AMD EPYC).", "r²SCAN+rVV10 relaxation of a slab in our DFT code, 5 runs (72 to 216 atoms): 96 to 898 s each on 16 vCPUs (AMD EPYC, Intel Xeon).", "r²SCAN+rVV10 single point of a slab in our DFT code, 5 runs (72 to 216 atoms): 32 to 318 s each on 16 vCPUs (AMD EPYC, Intel Xeon)."]}